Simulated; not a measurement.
{"material": "C2/c SrGa₄O₇(110) on R-3m Ba₂NF(10-14)", "family": "junctions of semiconductors and insulators", "design": {"substrate": "Ba2NF", "film": "SrGa4O7", "fit": 1}, "method": "One abrupt interface between two stoichiometric slabs in vacuum, at 0 K, with the film strained to the substrate. Indices are on the axes of each space group's standard setting. Each crystal was relaxed beforehand in r²SCAN+rVV10 in VASP. The learned potential PET-MAD ranked its faces and endings, and with D3 chose the arrangement, and but for magnetic metals and some other magnets set the film's thinning and inner displacements and each slab's far face, which DFT holds as they are. r²SCAN+rVV10 in our DFT code (PAW, 480 eV, dipole correction) relaxed up to 6 Å on each side of the interface, and the same atoms of each slab alone, for up to three pairs of endings. The values are those of the pair with the highest work of separation less the cost of its two cuts, which is the potential's less what the bare slabs gain in DFT. Band edges are those of the unstrained bulk crystals in HSE06, plus any spin–orbit shift from r²SCAN in VASP, lined up by the atoms' potentials in each slab's middle, and followed to the interface along any field there.", "check_against_measurements": {"summary": "The valence offsets were compared with published measurements on 103 pairs, whatever face was measured, and the conduction offsets on 40, many of them derived from measured gaps. They were 0.91 and 0.93 eV off (root mean square). Half of the valence offsets were within 0.38 eV, but 19 missed by over 1 eV, and the worst by 3.9 eV. Sorted afterwards, those with a face that is said to be made neutral by a partly filled plane, or with a warning of a field, did no better than predicting no change, and those with a gap of over 6 eV were about 1.2 eV off. The work and the dipole are unchecked. About a fifth of the library was added after this comparison: most of its magnets, ordered alloys and semimetals, every crystal of over 24 atoms, and those with Pr, Nd or a noble gas.", "properties": {"valence offset": {"bar": "missed, with a mean error in a change of 0.92 eV, against a bar of 0.35 and 1.76 for predicting no change", "least_change_taken_as_resolved": "0.95 eV"}, "conduction offset": {"bar": "missed, with a mean error in a change of 0.70 eV, against a bar of 0.35 and 1.42 for predicting no change", "least_change_taken_as_resolved": "0.95 eV"}}}, "known_limit": "Our DFT code often warns that a k-mesh, which is shifted off Γ, lacks the crystal's symmetry. For 107 bulk crystals with that warning, the HSE06 gaps were within 0.1 eV of VASP's. Its effect on the slabs is untested.", "warnings": ["Nothing tests how far the two crystals would react in time, or whether this interface could be grown. Other faces, endings or oxygen contents can give very different values."], "substrate": {"formula": "Ba2NF", "space_group": "R-3m", "lattice_lengths_A": [3.977, 3.977, 19.709], "face": "(10-14)", "cells_in_the_ending": 1, "outer_planes_before_relaxing": "Ba₂NF, Ba₂NF at 2.9 Å", "on_the_relaxed_bare_face": "each element's outermost atom lies at a depth of 0.0 Å for Ba, 0.2 Å for F and 0.3 Å for N", "hse06_gap_eV": 1.84, "r2scan_rvv10_gap_without_spin_orbit_coupling_eV": 1.1, "spin_orbit_coupling_included": true, "bare_ionisation_energy_eV": 2.82, "bare_electron_affinity_eV": 0.99}, "film": {"formula": "SrGa4O7", "space_group": "C2/c", "lattice_lengths_A": [13.459, 9.214, 5.705], "face": "(110)", "cells_in_the_ending": 1, "outer_planes_before_relaxing": "GaO, O₂ at 0.6 Å, Sr at 0.9 Å, GaO at 1.4 Å", "on_the_relaxed_bare_face": "each element's outermost atom lies at a depth of 0.0 Å for O, 0.5 Å for Ga and 0.8 Å for Sr", "note": "The lattice lengths are the unstrained crystal's, and the bare levels the strained film's.", "hse06_gap_eV": 4.37, "r2scan_rvv10_gap_without_spin_orbit_coupling_eV": 3.16, "spin_orbit_coupling_included": true, "bare_ionisation_energy_eV": 7.42, "bare_electron_affinity_eV": 3.05}, "fit": "2 cells of SrGa₄O₇(110) on 3 of Ba₂NF(10-14), with [1-12] along [3-2-1-1], in 95.6 Å² and 240 atoms; the film is strained by +4.6% and +0.8% in the plane and −2.4% along its normal", "values": {"valence_offset_eV": -3.27, "conduction_offset_eV": -0.74, "work_of_separation_J_per_m2": 1.75, "shortest_distance_across_A": 1.86, "interface_dipole_eV": 1.32, "alignment": "staggered (type II), with the lower conduction edge in SrGa₄O₇ and the higher valence edge in Ba₂NF"}, "standard_errors": {}, "definitions": {"valence_offset_eV": "The film's valence edge less the substrate's.", "conduction_offset_eV": "The film's conduction edge less the substrate's.", "work_of_separation_J_per_m2": "The energy to part the interface into two relaxed slabs, with the film still strained.", "shortest_distance_across_A": "The shortest distance between an atom of the substrate and one of the film.", "interface_dipole_eV": "How far joining raises the film's levels against the substrate's, from where a common vacuum level puts them."}, "search": ["the learned potential PET-MAD, with D3's dispersion, relaxed 32 placings, and has a work of separation of 1.83 J/m² for this one", "Ba₂NF ends, before relaxing and in one cell of its face, in Ba₂NF, Ba₂NF at 2.9 Å", "SrGa₄O₇ ends, before relaxing and in one cell of its face, in GaO, O₂ at 0.6 Å, Sr at 0.9 Å, GaO at 1.4 Å"], "other_endings": [], "bonding": "shortest distance across 1.86 Å (Ga–N, the film's atom first); contacts within 1.17 times their covalent radii and 0.7 Å of both atoms' shortest: Ga–N 2.1 per nm² at 1.86–1.87 Å, O–Ba 7.3 per nm² at 2.44–3.16 Å", "structure": {"cell_A": [[3.977, 8.015, 0.0], [-7.954, 8.015, 0.0], [0.0, 0.0, 56.0]], "symbols": "Ba N F Ba Ba N F Ba Ba N F Ba Ba N F Ba Ba N F Ba Ba N F Ba Ba N F Ba Ba N F Ba Ba N F Ba Ba N F Ba Ba N F Ba Ba N F Ba Ba N F Ba Ba N F Ba Ba N F Ba Ba N F Ba Ba N F Ba Ba N F Ba Ba N F Ba Ba N F Ba Ba N F Ba Ba N F Ba Ba N F Ba Ba N F Ba O Ga O O Sr O Ga Ga O O Ga O O Ga O O Ga Ga O Sr O O Ga O O Ga O O Sr O Ga Ga O O Ga O O Ga O O Ga Ga O Sr O O Ga O O Ga O O Sr O Ga Ga O O Ga O O Ga O O Ga Ga O Sr O O Ga O O Ga O O Sr O Ga Ga O O Ga O O Ga O O Ga Ga O Sr O O Ga O O Ga O O Sr O Ga Ga O O Ga O O Ga O O Ga Ga O Sr O O Ga O O Ga O O Sr O Ga Ga O O Ga O O Ga O O Ga Ga O Sr O O Ga O", "substrate_atoms": 96, "positions_from_the_learned_potential_A": [[-3.97, 8.53, 6.52], [-1.98, 10.22, 6.87], [-5.95, 6.34, 6.71], [-3.98, 4.15, 6.75], [-1.99, 10.38, 9.41], [-3.98, 4.27, 9.43], [0.01, 8.25, 9.32], [-5.97, 6.12, 9.54], [-3.98, 12.29, 12.24], [-5.97, 6.17, 12.32], [-1.99, 10.17, 12.32], [-0.0, 8.05, 12.4], [-5.97, 6.25, 15.06], [-0.0, 8.14, 15.14], [-3.98, 4.13, 15.14], [-1.99, 10.03, 15.22], [-3.98, 8.22, 17.88], [-1.99, 10.11, 17.96], [-5.97, 6.1, 17.96], [-0.0, 12.0, 18.04], [-1.99, 10.2, 20.71], [-3.98, 4.07, 20.79], [0.0, 8.08, 20.79], [-1.99, 13.97, 20.87], [-3.99, 12.13, 23.52], [-2.07, 14.01, 23.51], [-1.93, 9.97, 23.49], [-3.96, 8.01, 23.63], [-5.71, 5.88, 26.18], [-3.92, 8.05, 26.1], [-3.88, 11.89, 26.23], [-2.3, 9.73, 27.07], [0.0, 0.51, 6.52], [-5.96, 10.22, 6.87], [2.0, 6.34, 6.71], [-3.98, 12.16, 6.75], [-5.97, 10.38, 9.41], [-3.98, 12.29, 9.43], [-3.97, 8.25, 9.32], [1.99, 6.12, 9.54], [0.0, 4.28, 12.24], [1.99, 6.17, 12.32], [-5.97, 10.17, 12.32], [-3.98, 8.05, 12.4], [1.99, 6.25, 15.06], [-3.98, 8.14, 15.14], [-3.98, 12.15, 15.14], [-5.97, 10.03, 15.22], [0.0, 0.21, 17.88], [-5.97, 10.11, 17.96], [1.99, 6.1, 17.96], [-3.98, 12.0, 18.04], [-5.97, 10.2, 20.71], [-3.98, 12.08, 20.79], [-3.98, 8.08, 20.79], [1.99, 5.96, 20.87], [0.01, 4.13, 23.59], [2.0, 6.05, 23.74], [-6.0, 10.0, 23.73], [-3.98, 15.84, 23.94], [2.12, 5.77, 26.76], [-3.72, 15.74, 26.82], [0.04, 3.66, 26.35], [-5.8, 9.79, 26.86], [0.0, 8.53, 6.52], [-1.98, 2.2, 6.87], [-1.98, 6.34, 6.71], [-0.01, 4.15, 6.75], [-1.99, 2.36, 9.41], [-0.0, 4.27, 9.43], [0.01, 0.23, 9.32], [-1.99, 6.12, 9.54], [-3.98, 4.28, 12.24], [-1.99, 6.17, 12.32], [-1.99, 2.16, 12.32], [-0.0, 0.04, 12.4], [-1.99, 6.25, 15.06], [-0.0, 0.12, 15.14], [-0.0, 4.13, 15.14], [-1.99, 2.01, 15.22], [0.0, 8.22, 17.88], [-1.99, 2.1, 17.96], [-1.99, 6.1, 17.96], [-0.0, 3.98, 18.04], [-1.99, 2.18, 20.71], [-0.0, 4.07, 20.79], [-0.0, 0.06, 20.79], [-1.99, 5.96, 20.87], [-3.97, 4.08, 23.44], [-1.96, 5.95, 23.57], [1.99, 9.96, 23.83], [-0.04, 7.84, 23.99], [-2.26, 5.91, 26.27], [-0.27, 7.81, 26.72], [-0.06, 11.59, 26.19], [1.93, 9.76, 26.84], [-4.46, 11.46, 49.48], [-0.98, 2.65, 48.97], [-5.29, 7.17, 49.02], [0.38, 3.78, 48.8], [-3.17, 13.89, 48.67], [-0.93, 1.03, 48.21], [-5.84, 11.48, 48.23], [-4.7, 8.25, 47.78], [-5.91, 9.76, 47.43], [-5.14, 12.87, 47.27], [0.4, 1.01, 46.81], [-3.26, 15.27, 46.63], [-4.23, 7.65, 46.1], [-3.83, 5.88, 45.95], [-0.33, 2.06, 45.53], [-1.54, 13.15, 45.43], [-2.83, 14.48, 45.05], [0.36, 3.46, 44.6], [-2.53, 5.77, 44.56], [-4.26, 9.16, 44.11], [-5.89, 11.15, 43.94], [-6.15, 7.52, 43.75], [-4.61, 12.38, 43.33], [-0.92, 3.62, 43.25], [-0.63, 0.65, 42.21], [-6.89, 7.92, 42.13], [-5.35, 12.78, 41.71], [-5.6, 9.15, 41.52], [0.72, 3.12, 41.34], [-3.01, 14.53, 40.9], [-3.9, 8.83, 40.85], [-2.71, 5.8, 40.38], [-3.99, 7.15, 40.0], [-1.22, 2.24, 39.97], [-5.69, 6.42, 39.52], [0.68, 4.64, 39.35], [-2.29, 5.01, 38.78], [-3.88, 11.25, 38.61], [-6.36, 7.41, 38.17], [-5.58, 10.52, 38.13], [1.09, 3.86, 37.75], [-5.66, 8.84, 37.28], [-0.59, 3.14, 37.23], [-2.33, 6.53, 36.79], [-3.96, 8.52, 36.62], [1.75, 4.89, 36.42], [-0.69, 1.73, 36.0], [-6.95, 9.01, 35.92], [-2.67, 14.05, 34.88], [-4.95, 5.29, 34.81], [-3.41, 10.15, 34.38], [-3.67, 6.51, 34.19], [-5.3, 8.51, 34.02], [0.98, 3.78, 33.72], [-3.95, 14.22, 33.53], [-0.72, 3.18, 33.15], [-3.96, 12.53, 32.61], [-7.24, 7.57, 32.52], [-5.72, 11.77, 32.31], [-5.32, 10.04, 31.97], [-0.3, 2.44, 31.55], [0.04, 0.68, 31.26], [1.44, 4.93, 31.21], [-3.69, 7.99, 30.62], [-4.93, 9.41, 30.28], [-3.89, 6.35, 29.72], [-6.69, 8.7, 29.8], [-0.84, 4.35, 30.09], [-4.31, 14.03, 29.34], [-4.25, 10.44, 28.96], [-7.15, 7.3, 28.56], [-5.51, 6.25, 28.8], [-2.47, 3.45, 49.48], [-2.97, 10.67, 48.97], [0.68, 7.17, 49.02], [-1.6, 11.79, 48.8], [-1.18, 5.87, 48.67], [-2.92, 9.05, 48.21], [0.12, 11.48, 48.23], [1.26, 8.25, 47.78], [0.06, 9.76, 47.43], [-3.15, 4.86, 47.27], [-1.59, 9.03, 46.81], [-1.27, 7.26, 46.63], [1.74, 7.65, 46.1], [2.14, 5.88, 45.95], [-2.32, 10.07, 45.53], [0.44, 5.14, 45.43], [-0.84, 6.47, 45.05], [-1.63, 11.47, 44.6], [-4.51, 13.79, 44.56], [1.7, 9.16, 44.11], [0.07, 11.15, 43.94], [-0.19, 7.52, 43.75], [-2.62, 4.36, 43.33], [-2.91, 11.64, 43.25], [-2.62, 8.66, 42.21], [-0.92, 7.92, 42.13], [-3.36, 4.76, 41.71], [0.36, 9.15, 41.52], [-1.27, 11.14, 41.34], [-1.02, 6.51, 40.9], [2.06, 8.83, 40.85], [-4.69, 13.81, 40.38], [1.98, 7.15, 40.0], [-3.2, 10.26, 39.97], [0.28, 6.42, 39.52], [-1.31, 12.65, 39.35], [-4.28, 13.03, 38.78], [-1.89, 3.24, 38.61], [-0.4, 7.41, 38.17], [0.39, 10.52, 38.13], [-0.89, 11.87, 37.75], [0.3, 8.84, 37.28], [-2.58, 11.16, 37.23], [-4.32, 14.55, 36.79], [2.0, 8.52, 36.62], [-4.22, 4.89, 36.42], [-2.68, 9.75, 36.0], [-0.98, 9.01, 35.92], [-0.69, 6.03, 34.88], [1.01, 5.29, 34.81], [-1.42, 2.13, 34.38], [2.29, 6.51, 34.19], [0.66, 8.51, 34.02], [-1.05, 11.96, 33.52], [-1.96, 6.23, 33.53], [-2.71, 11.15, 33.1], [-1.96, 4.56, 32.61], [-1.29, 7.59, 32.51], [-3.71, 3.88, 32.17], [0.62, 10.12, 32.03], [-2.33, 10.39, 31.49], [-1.98, 8.62, 31.19], [-4.27, 4.87, 30.77], [2.25, 8.05, 30.78], [1.03, 9.47, 30.37], [2.05, 6.29, 30.19], [-0.65, 8.68, 29.82], [-2.75, 12.35, 30.09], [-2.17, 6.23, 28.98], [-2.21, 2.51, 29.13], [-0.58, 7.32, 28.49], [0.69, 6.07, 28.96]], "relaxed_positions_A": [[-3.97, 8.53, 6.52], [-1.98, 10.22, 6.87], [-5.95, 6.34, 6.71], [-3.98, 4.15, 6.75], [-1.99, 10.38, 9.41], [-3.98, 4.27, 9.43], [0.01, 8.25, 9.32], [-5.97, 6.12, 9.54], [-3.98, 12.29, 12.24], [-5.97, 6.17, 12.32], [-1.99, 10.17, 12.32], [0.0, 8.05, 12.4], [-5.97, 6.25, 15.06], [0.0, 8.14, 15.14], [-3.98, 4.13, 15.14], [-1.99, 10.03, 15.22], [-3.98, 8.22, 17.88], [-1.99, 10.11, 17.96], [-5.97, 6.1, 17.96], [0.0, 12.0, 18.04], [-1.99, 10.2, 20.71], [-3.98, 4.07, 20.79], [0.0, 8.08, 20.79], [-1.99, 13.97, 20.87], [-3.99, 12.12, 23.53], [-2.09, 14.06, 23.52], [-1.94, 10.04, 23.55], [-3.97, 8.04, 23.58], [-5.71, 5.89, 26.15], [-3.94, 8.07, 26.08], [-3.87, 11.94, 26.24], [-2.3, 9.75, 27.01], [0.0, 0.51, 6.52], [-5.96, 10.22, 6.87], [2.0, 6.34, 6.71], [-3.98, 12.16, 6.75], [-5.97, 10.38, 9.41], [-3.98, 12.29, 9.43], [-3.97, 8.25, 9.32], [1.99, 6.12, 9.54], [0.0, 4.28, 12.24], [1.99, 6.17, 12.32], [-5.97, 10.17, 12.32], [-3.98, 8.05, 12.4], [1.99, 6.25, 15.06], [-3.98, 8.14, 15.14], [-3.98, 12.15, 15.14], [-5.97, 10.03, 15.22], [0.0, 0.21, 17.88], [-5.97, 10.11, 17.96], [1.99, 6.1, 17.96], [-3.98, 12.0, 18.04], [-5.97, 10.2, 20.71], [-3.98, 12.08, 20.79], [-3.98, 8.08, 20.79], [1.99, 5.96, 20.87], [0.01, 4.13, 23.6], [1.99, 6.08, 23.83], [-6.02, 10.04, 23.81], [-3.97, 15.89, 23.89], [2.11, 5.82, 26.65], [-3.72, 15.77, 26.82], [-0.02, 3.68, 26.37], [-5.81, 9.81, 26.82], [0.0, 8.53, 6.52], [-1.98, 2.2, 6.87], [-1.98, 6.34, 6.71], [-0.01, 4.15, 6.75], [-1.99, 2.36, 9.41], [-0.0, 4.27, 9.43], [0.01, 0.23, 9.32], [-1.99, 6.12, 9.54], [-3.98, 4.28, 12.24], [-1.99, 6.17, 12.32], [-1.99, 2.16, 12.32], [0.0, 0.04, 12.4], [-1.99, 6.25, 15.06], [0.0, 0.12, 15.14], [0.0, 4.13, 15.14], [-1.99, 2.01, 15.22], [0.0, 8.22, 17.88], [-1.99, 2.1, 17.96], [-1.99, 6.1, 17.96], [0.0, 3.98, 18.04], [-1.99, 2.18, 20.71], [0.0, 4.07, 20.79], [0.0, 0.06, 20.79], [-1.99, 5.96, 20.87], [-3.97, 4.07, 23.43], [-1.96, 5.99, 23.58], [1.97, 10.0, 23.86], [-0.06, 7.87, 23.96], [-2.28, 5.93, 26.25], [-0.28, 7.86, 26.7], [-0.04, 11.61, 26.17], [1.92, 9.78, 26.8], [-4.45, 11.48, 49.43], [-0.98, 2.67, 48.93], [-5.28, 7.19, 48.98], [0.39, 3.79, 48.76], [-3.16, 13.9, 48.63], [-0.92, 1.05, 48.17], [-5.83, 11.5, 48.19], [-4.7, 8.27, 47.74], [-5.9, 9.77, 47.39], [-5.14, 12.89, 47.23], [0.41, 1.03, 46.77], [-3.25, 15.29, 46.59], [-4.22, 7.66, 46.06], [-3.82, 5.89, 45.9], [-0.32, 2.07, 45.49], [-1.54, 13.17, 45.39], [-2.82, 14.49, 45.01], [0.36, 3.47, 44.56], [-2.52, 5.79, 44.52], [-4.26, 9.18, 44.07], [-5.89, 11.17, 43.9], [-6.14, 7.53, 43.71], [-4.6, 12.39, 43.28], [-0.92, 3.64, 43.21], [-0.62, 0.66, 42.17], [-6.88, 7.94, 42.09], [-5.34, 12.79, 41.67], [-5.6, 9.16, 41.48], [0.72, 3.14, 41.3], [-3.0, 14.54, 40.86], [-3.9, 8.84, 40.81], [-2.7, 5.81, 40.34], [-3.98, 7.16, 39.96], [-1.21, 2.26, 39.92], [-5.68, 6.43, 39.48], [0.69, 4.65, 39.31], [-2.28, 5.03, 38.74], [-3.87, 11.27, 38.57], [-6.35, 7.42, 38.13], [-5.57, 10.54, 38.09], [1.1, 3.87, 37.71], [-5.66, 8.86, 37.24], [-0.59, 3.15, 37.19], [-2.32, 6.54, 36.75], [-3.95, 8.54, 36.57], [1.75, 4.9, 36.38], [-0.68, 1.74, 35.96], [-6.94, 9.02, 35.88], [-2.67, 14.06, 34.84], [-4.95, 5.3, 34.77], [-3.41, 10.16, 34.34], [-3.67, 6.53, 34.15], [-5.3, 8.52, 33.98], [0.98, 3.79, 33.7], [-3.95, 14.24, 33.48], [-0.72, 3.2, 33.09], [-3.97, 12.54, 32.6], [-7.25, 7.63, 32.54], [-5.73, 11.78, 32.27], [-5.29, 10.05, 31.96], [-0.27, 2.46, 31.51], [0.03, 0.69, 31.23], [1.43, 4.95, 31.19], [-3.7, 8.0, 30.64], [-4.93, 9.41, 30.27], [-3.89, 6.37, 29.7], [-6.68, 8.7, 29.8], [-0.82, 4.36, 30.01], [-4.27, 14.06, 29.38], [-4.24, 10.43, 28.96], [-7.14, 7.32, 28.55], [-5.5, 6.27, 28.78], [-2.46, 3.46, 49.43], [-2.96, 10.68, 48.93], [0.68, 7.19, 48.98], [-1.6, 11.8, 48.76], [-1.17, 5.88, 48.63], [-2.91, 9.06, 48.17], [0.13, 11.5, 48.19], [1.27, 8.27, 47.74], [0.07, 9.77, 47.39], [-3.15, 4.87, 47.23], [-1.58, 9.04, 46.77], [-1.26, 7.27, 46.59], [1.75, 7.66, 46.06], [2.14, 5.89, 45.9], [-2.31, 10.08, 45.49], [0.45, 5.15, 45.39], [-0.83, 6.48, 45.01], [-1.62, 11.49, 44.56], [-4.51, 13.8, 44.52], [1.71, 9.18, 44.07], [0.08, 11.17, 43.9], [-0.18, 7.53, 43.71], [-2.62, 4.38, 43.28], [-2.91, 11.65, 43.21], [-2.61, 8.67, 42.17], [-0.91, 7.94, 42.09], [-3.35, 4.78, 41.67], [0.37, 9.16, 41.48], [-1.26, 11.15, 41.3], [-1.01, 6.52, 40.86], [2.07, 8.84, 40.81], [-4.69, 13.82, 40.34], [1.99, 7.16, 39.96], [-3.2, 10.27, 39.92], [0.28, 6.43, 39.48], [-1.3, 12.67, 39.31], [-4.27, 13.04, 38.74], [-1.88, 3.25, 38.57], [-0.39, 7.42, 38.13], [0.39, 10.54, 38.09], [-0.89, 11.89, 37.71], [0.31, 8.86, 37.24], [-2.57, 11.17, 37.19], [-4.31, 14.56, 36.75], [2.01, 8.54, 36.57], [-4.21, 4.9, 36.38], [-2.67, 9.76, 35.96], [-0.97, 9.02, 35.88], [-0.68, 6.04, 34.84], [1.02, 5.3, 34.77], [-1.42, 2.14, 34.34], [2.3, 6.53, 34.15], [0.67, 8.52, 33.98], [-1.05, 11.96, 33.5], [-1.96, 6.24, 33.48], [-2.71, 11.17, 33.05], [-1.96, 4.57, 32.59], [-1.3, 7.64, 32.53], [-3.72, 3.88, 32.14], [0.65, 10.13, 32.03], [-2.3, 10.41, 31.46], [-1.98, 8.63, 31.16], [-4.27, 4.87, 30.74], [2.25, 8.06, 30.79], [1.03, 9.47, 30.36], [2.05, 6.3, 30.16], [-0.64, 8.69, 29.82], [-2.73, 12.31, 29.96], [-2.16, 6.27, 28.98], [-2.22, 2.52, 29.12], [-0.57, 7.35, 28.46], [0.7, 6.09, 28.93]], "largest_force_eV_per_A": 0.049}, "notes_on_the_results": {"warnings": ["In the slab of SrGa₄O₇, the elements' potentials have shifted from the bulk's by amounts that differ by 0.26 eV, and their mean places its edges."]}, "run_times": ["structure search with the learned potential PET-MAD and D3 (240 atoms): 847 s on 16 vCPUs (AMD EPYC).", "r²SCAN+rVV10 potentials and edges of a bulk crystal in our DFT code, 2 runs (4 to 24 atoms): 5 to 7 s each on 16 vCPUs (AMD EPYC).", "HSE06 band edges of a bulk crystal in our DFT code (4 atoms): 5 s on 16 vCPUs (AMD EPYC).", "HSE06 band edges of a bulk crystal in our DFT code (24 atoms): 18 s on 60 vCPUs (AMD EPYC).", "r²SCAN+rVV10 relaxation of a slab in our DFT code, 3 runs (96 to 240 atoms): 133 to 718 s each on 16 vCPUs (Intel Xeon).", "r²SCAN+rVV10 single point of a slab in our DFT code, 3 runs (96 to 240 atoms): 116 to 1,121 s each on 16 vCPUs (Intel Xeon)."]}